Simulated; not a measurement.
{"series": "Clusters of 2 atoms on Pt(111)", "what_changes": "the metal", "about": "These values are gathered from the members' own records, and the series may have further members that aren't given here. A pair of members is compared in the methods that have both. The methods disagree on it if two put it in opposite orders, each by more than any stated margin, and it's otherwise too close to tell if one is within that margin. Signs are counted likewise. A percentage is null where the mean size is within the margin. Agreement between methods doesn't show that they're right.", "quantities": [{"quantity": "binding per atom, against lone adatoms, in eV", "methods_and_checks": ["Slab DFT in our DFT code, on the lowest flat and heaped clusters that a search with learned potentials and DFT found. Each semilocal method relaxed those, and any hybrid's or VASP's values are single points. A positive binding is a gain. One that breaks or much stretches a bond of the slab counts as reacted, and is used only where no other was found, or where most clusters react. A cluster is heaped if an atom sits on top of others, or stands over 1.2 Å above one and clearly further from the slab, so an upright one counts. Any other is called flat, and can be tilted, puckered or even three-dimensional. Either may be a saddle. This method missed our own marks against measurements. In r²SCAN+rVV10, dimers' binding on metals had a median error of 47% (0.09 eV; always guessing the measured median gives 34%), too strong in 6 of 14, with the right sign in 10 of 11 changes over 0.1 eV. Lone atoms' binding, nearly all on metals, had a median error of 26% (0.53 eV; always guessing the measured median gives 15%), too strong in 21 of 26, with the right sign in 48 of 62 changes over 0.1 eV. Whether the flat cluster of six is the lower gave the observed wetting in 50 of 59 pairs, and wrongly said 'wets' in 9 and 'does not wet' in 0, while guessing that metals alone are wetted gets 50. No nitride, silica or passivated face was among these. The search can miss a form's lowest cluster, and the slab, its mesh or a sheet's cell can be too small. A search of twice the effort from another seed, on 25 random pairs whose surface mostly stays intact, ended over 0.1 eV lower for 8 of 129 structures and as much higher for 1 (by at most 1.2 eV, or 11% of that one's binding against free atoms). It found 6 forms that the first hadn't, and missed 3. With a denser mesh (and a metal one layer thicker) or a wider sheet, the binding per atom of 12 clusters of four against free atoms moved by at most 0.09 eV (2%). Heaped less flat moved by at most 0.11 eV (10% of its mean size), but for one case whose new search missed the lowest heap, by 2.0 eV."], "members": [{"member": "Ag", "note": "Its own record lists doubts.", "r²SCAN+rVV10": 0.02, "RPBE": -0.01, "PBEsol": 0.04}, {"member": "Al", "note": "Its own record lists doubts.", "r²SCAN+rVV10": -0.06, "RPBE": -0.05, "PBEsol": -0.05}, {"member": "Au", "note": "Its own record lists doubts.", "r²SCAN+rVV10": 0.08, "RPBE": 0.03, "PBEsol": 0.11}, {"member": "Bi", "note": "Its own record lists doubts.", "r²SCAN+rVV10": -0.22, "RPBE": -0.2, "PBEsol": -0.2}, {"member": "Co", "note": "Its own record lists doubts.", "r²SCAN+rVV10": 0.0, "RPBE": 0.06}, {"member": "Cu", "note": "Its own record lists doubts.", "r²SCAN+rVV10": 0.04, "RPBE": 0.02, "PBEsol": 0.06}, {"member": "Fe", "note": "Its own record lists doubts.", "r²SCAN+rVV10": -0.07, "RPBE": -0.08}, {"member": "In", "note": "Its own record lists doubts.", "r²SCAN+rVV10": -0.05, "RPBE": -0.07, "PBEsol": -0.05}, {"member": "Ir", "note": "Its own record lists doubts.", "r²SCAN+rVV10": 0.49, "RPBE": 0.44, "PBEsol": 0.6}, {"member": "Mg", "note": "Its own record lists doubts.", "r²SCAN+rVV10": -0.14, "RPBE": -0.12, "PBEsol": -0.13}, {"member": "Mn", "note": "Its own record lists doubts.", "r²SCAN+rVV10": -0.09, "RPBE": -0.07, "PBEsol": -0.05}, {"member": "Mo", "note": "Its own record lists doubts.", "r²SCAN+rVV10": 0.15, "RPBE": 0.11, "PBEsol": 0.23}, {"member": "Nb", "note": "Its own record lists doubts.", "r²SCAN+rVV10": -0.47, "RPBE": -0.45, "PBEsol": -0.4}, {"member": "Ni", "note": "Its own record lists doubts.", "r²SCAN+rVV10": -0.02, "RPBE": 0.04}, {"member": "Pd", "note": "Its own record lists doubts.", "r²SCAN+rVV10": 0.07, "RPBE": 0.04, "PBEsol": 0.1}, {"member": "Pt", "note": "Its own record lists doubts.", "r²SCAN+rVV10": 0.16, "RPBE": 0.12, "PBEsol": 0.21}, {"member": "Re", "note": "Its own record lists doubts.", "r²SCAN+rVV10": 0.5, "RPBE": 0.42, "PBEsol": 0.58}, {"member": "Rh", "note": "Its own record lists doubts.", "r²SCAN+rVV10": 0.35, "RPBE": 0.26, "PBEsol": 0.36}, {"member": "Ru", "note": "Its own record lists doubts.", "r²SCAN+rVV10": 0.11, "RPBE": 0.25, "PBEsol": 0.47}, {"member": "Sb", "note": "Its own record lists doubts.", "r²SCAN+rVV10": -0.26, "RPBE": -0.23, "PBEsol": -0.22}, {"member": "Sn", "note": "Its own record lists doubts.", "r²SCAN+rVV10": -0.11, "RPBE": -0.12, "PBEsol": -0.11}, {"member": "Ta", "note": "Its own record lists doubts.", "r²SCAN+rVV10": -0.48, "RPBE": -0.47, "PBEsol": -0.42}, {"member": "Ti", "note": "Its own record lists doubts.", "r²SCAN+rVV10": 0.42, "PBEsol": 0.38}, {"member": "W", "note": "Its own record lists doubts.", "r²SCAN+rVV10": -0.12, "RPBE": -0.17, "PBEsol": -0.05}], "agreement": {"margin": 0.04, "RPBE against r²SCAN+rVV10": {"on_each_member's_sign": {"agree": 17, "disagree": 0, "too_close_to_tell": 6}, "on_each_pair's_order": {"agree": 213, "disagree": 1, "too_close_to_tell": 39}, "mean_difference": -0.00565, "mean_absolute_difference_as_percent_of_the_mean_size": 22.4, "mean_absolute_difference_in_changes_between_members_as_percent_of_their_mean_size": 20.6}, "PBEsol against r²SCAN+rVV10": {"on_each_member's_sign": {"agree": 19, "disagree": 0, "too_close_to_tell": 2}, "on_each_pair's_order": {"agree": 185, "disagree": 3, "too_close_to_tell": 22}, "mean_difference": 0.051, "mean_absolute_difference_as_percent_of_the_mean_size": 26.2, "mean_absolute_difference_in_changes_between_members_as_percent_of_their_mean_size": 21.6}}}, {"quantity": "energy per atom over the bulk metal, in eV", "methods_and_checks": ["Slab DFT in our DFT code, on the lowest flat and heaped clusters that a search with learned potentials and DFT found. Each semilocal method relaxed those, and any hybrid's or VASP's values are single points. A positive binding is a gain. One that breaks or much stretches a bond of the slab counts as reacted, and is used only where no other was found, or where most clusters react. A cluster is heaped if an atom sits on top of others, or stands over 1.2 Å above one and clearly further from the slab, so an upright one counts. Any other is called flat, and can be tilted, puckered or even three-dimensional. Either may be a saddle. This method missed our own marks against measurements. In r²SCAN+rVV10, dimers' binding on metals had a median error of 47% (0.09 eV; always guessing the measured median gives 34%), too strong in 6 of 14, with the right sign in 10 of 11 changes over 0.1 eV. Lone atoms' binding, nearly all on metals, had a median error of 26% (0.53 eV; always guessing the measured median gives 15%), too strong in 21 of 26, with the right sign in 48 of 62 changes over 0.1 eV. Whether the flat cluster of six is the lower gave the observed wetting in 50 of 59 pairs, and wrongly said 'wets' in 9 and 'does not wet' in 0, while guessing that metals alone are wetted gets 50. No nitride, silica or passivated face was among these. The search can miss a form's lowest cluster, and the slab, its mesh or a sheet's cell can be too small. A search of twice the effort from another seed, on 25 random pairs whose surface mostly stays intact, ended over 0.1 eV lower for 8 of 129 structures and as much higher for 1 (by at most 1.2 eV, or 11% of that one's binding against free atoms). It found 6 forms that the first hadn't, and missed 3. With a denser mesh (and a metal one layer thicker) or a wider sheet, the binding per atom of 12 clusters of four against free atoms moved by at most 0.09 eV (2%). Heaped less flat moved by at most 0.11 eV (10% of its mean size), but for one case whose new search missed the lowest heap, by 2.0 eV."], "members": [{"member": "Ag", "note": "Its own record lists doubts.", "r²SCAN+rVV10": 0.09, "RPBE": -0.08, "PBEsol": 0.16}, {"member": "Al", "note": "Its own record lists doubts.", "r²SCAN+rVV10": -1.48, "RPBE": -1.21, "PBEsol": -1.32}, {"member": "Au", "note": "Its own record lists doubts.", "r²SCAN+rVV10": 0.38, "RPBE": 0.11, "PBEsol": 0.4}, {"member": "Co", "note": "Its own record lists doubts.", "r²SCAN+rVV10": 0.74, "RPBE": 0.88}, {"member": "Cu", "note": "Its own record lists doubts.", "r²SCAN+rVV10": 0.36, "RPBE": 0.23, "PBEsol": 0.42}, {"member": "Fe", "note": "Its own record lists doubts.", "r²SCAN+rVV10": 0.27, "RPBE": 0.45}, {"member": "Ir", "note": "Its own record lists doubts.", "r²SCAN+rVV10": 2.05, "RPBE": 1.78, "PBEsol": 2.19}, {"member": "Mg", "note": "Its own record lists doubts.", "r²SCAN+rVV10": -1.55, "RPBE": -1.2, "PBEsol": -1.41}, {"member": "Mo", "note": "Its own record lists doubts.", "r²SCAN+rVV10": 1.34, "RPBE": 1.24, "PBEsol": 1.45}, {"member": "Nb", "note": "Its own record lists doubts.", "r²SCAN+rVV10": 0.23, "RPBE": 0.31, "PBEsol": 0.47}, {"member": "Ni", "note": "Its own record lists doubts.", "r²SCAN+rVV10": 0.69, "RPBE": 0.7}, {"member": "Pd", "note": "Its own record lists doubts.", "r²SCAN+rVV10": 0.59, "RPBE": 0.38, "PBEsol": 0.68}, {"member": "Pt", "note": "Its own record lists doubts.", "r²SCAN+rVV10": 1.11, "RPBE": 0.84, "PBEsol": 1.21}, {"member": "Re", "note": "Its own record lists doubts.", "r²SCAN+rVV10": 2.25, "RPBE": 2.1, "PBEsol": 2.42}, {"member": "Rh", "note": "Its own record lists doubts.", "r²SCAN+rVV10": 1.27, "RPBE": 1.12, "PBEsol": 1.51}, {"member": "Ru", "note": "Its own record lists doubts.", "r²SCAN+rVV10": 1.74, "RPBE": 1.66, "PBEsol": 2.03}, {"member": "Ta", "note": "Its own record lists doubts.", "r²SCAN+rVV10": 0.47, "RPBE": 0.49, "PBEsol": 0.64}, {"member": "Ti", "note": "Its own record lists doubts.", "r²SCAN+rVV10": -2.2, "PBEsol": -1.92}, {"member": "W", "note": "Its own record lists doubts.", "r²SCAN+rVV10": 2.11, "RPBE": 1.93, "PBEsol": 2.13}], "agreement": {"margin": 0.04, "RPBE against r²SCAN+rVV10": {"on_each_member's_sign": {"agree": 17, "disagree": 1}, "on_each_pair's_order": {"agree": 142, "disagree": 6, "too_close_to_tell": 5}, "mean_difference": -0.0517, "mean_absolute_difference_as_percent_of_the_mean_size": 16.2, "mean_absolute_difference_in_changes_between_members_as_percent_of_their_mean_size": 18.2}, "PBEsol against r²SCAN+rVV10": {"on_each_member's_sign": {"agree": 16, "disagree": 0}, "on_each_pair's_order": {"agree": 114, "disagree": 4, "too_close_to_tell": 2}, "mean_difference": 0.144, "mean_absolute_difference_as_percent_of_the_mean_size": 12.0, "mean_absolute_difference_in_changes_between_members_as_percent_of_their_mean_size": 6.6}}}, {"quantity": "heaped less flat, for the whole cluster (positive if flat is lower), in eV", "methods_and_checks": ["Slab DFT in our DFT code, on the lowest flat and heaped clusters that a search with learned potentials and DFT found. Each semilocal method relaxed those, and any hybrid's or VASP's values are single points. A positive binding is a gain. One that breaks or much stretches a bond of the slab counts as reacted, and is used only where no other was found, or where most clusters react. A cluster is heaped if an atom sits on top of others, or stands over 1.2 Å above one and clearly further from the slab, so an upright one counts. Any other is called flat, and can be tilted, puckered or even three-dimensional. Either may be a saddle. This method missed our own marks against measurements. In r²SCAN+rVV10, dimers' binding on metals had a median error of 47% (0.09 eV; always guessing the measured median gives 34%), too strong in 6 of 14, with the right sign in 10 of 11 changes over 0.1 eV. Lone atoms' binding, nearly all on metals, had a median error of 26% (0.53 eV; always guessing the measured median gives 15%), too strong in 21 of 26, with the right sign in 48 of 62 changes over 0.1 eV. Whether the flat cluster of six is the lower gave the observed wetting in 50 of 59 pairs, and wrongly said 'wets' in 9 and 'does not wet' in 0, while guessing that metals alone are wetted gets 50. No nitride, silica or passivated face was among these. The search can miss a form's lowest cluster, and the slab, its mesh or a sheet's cell can be too small. A search of twice the effort from another seed, on 25 random pairs whose surface mostly stays intact, ended over 0.1 eV lower for 8 of 129 structures and as much higher for 1 (by at most 1.2 eV, or 11% of that one's binding against free atoms). It found 6 forms that the first hadn't, and missed 3. With a denser mesh (and a metal one layer thicker) or a wider sheet, the binding per atom of 12 clusters of four against free atoms moved by at most 0.09 eV (2%). Heaped less flat moved by at most 0.11 eV (10% of its mean size), but for one case whose new search missed the lowest heap, by 2.0 eV."], "members": [{"member": "Au", "note": "Its own record lists doubts.", "r²SCAN+rVV10": 1.58, "RPBE": 0.91, "PBEsol": 1.44}, {"member": "Ir", "note": "Its own record lists doubts.", "r²SCAN+rVV10": 2.14, "RPBE": 1.54, "PBEsol": 2.12}, {"member": "Pt", "note": "Its own record lists doubts.", "r²SCAN+rVV10": 2.32, "RPBE": 1.62, "PBEsol": 2.16}, {"member": "Re", "note": "Its own record lists doubts.", "r²SCAN+rVV10": 2.35, "RPBE": 1.91, "PBEsol": 2.62}, {"member": "Ru", "note": "Its own record lists doubts.", "r²SCAN+rVV10": 2.48, "RPBE": 1.84, "PBEsol": 2.37}], "agreement": {"margin": 0.05, "all methods": {"on_each_member's_sign": {"agree": 5, "disagree": 0}, "on_each_pair's_order": {"agree": 7, "disagree": 1, "too_close_to_tell": 2}}, "RPBE against r²SCAN+rVV10": {"on_each_member's_sign": {"agree": 5, "disagree": 0}, "on_each_pair's_order": {"agree": 8, "disagree": 1, "too_close_to_tell": 1}, "mean_difference": -0.61, "mean_absolute_difference_as_percent_of_the_mean_size": 28.1, "mean_absolute_difference_in_changes_between_members_as_percent_of_their_mean_size": 29.4}, "PBEsol against r²SCAN+rVV10": {"on_each_member's_sign": {"agree": 5, "disagree": 0}, "on_each_pair's_order": {"agree": 7, "disagree": 1, "too_close_to_tell": 2}, "mean_difference": -0.032, "mean_absolute_difference_as_percent_of_the_mean_size": 6.4, "mean_absolute_difference_in_changes_between_members_as_percent_of_their_mean_size": 48.8}}}]}